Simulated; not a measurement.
{"property": "structure and energy of a dislocation's core", "host": "ZnO", "host_structure": "wurtzite", "dislocation": "threading screw (c-type) dislocation", "burgers_vector": "[0001], 5.21 Å long", "line": "[0001]", "form": "a bonding from a further search", "series": "The threading screw (c-type) dislocation by host and by form, and the dislocations of ZnO.", "cell": "A periodic cell of 672 atoms, 10.4 Å long along the line, has two straight dislocations of opposite sign. Each lies 19 Å from the nearest other, and the cell was strained to cancel its mean stress, except along the line.", "method": "Plane-wave PAW DFT, at 0 K, with no vibrations or spin–orbit coupling. Every run has a cutoff of 330 eV (the middle of its fade, and below the program's default for many elements) and Gaussian smearing of 0.01 eV. r²SCAN relaxed the structures, at its own lattice. The values in HSE06 and a dielectric-dependent r²SCAN hybrid (23.0% exact exchange, which is 1/ε∞ in r²SCAN) are single points on those. Each supercell's energy follows the DFT code's search for lower electronic states, magnetic ones included. Forces are under 0.005 eV/Å on a 1×1×1 k-mesh that is shifted by a quarter step. The final energies and bands are on Γ-centred meshes, of 1×1×4 in r²SCAN, and 1×1×2 in HSE06 and the dielectric-dependent r²SCAN hybrid.", "search": "Classical potentials, fitted to other crystals of this sort or to this one, relaxed 2378 starts from elasticity, some after heating. DFT relaxed 4 of their low or well-known forms. It also relaxed 2 from further searches in this crystal or its relatives, by DFT or with a potential's help. The learned potential PET-MAD then relaxed 320 random leaps from the lowest, and DFT relaxed 1 of its other forms. Only neutral, stoichiometric cells of this period were tried.", "definition": "Energies are for each Å of one dislocation, as the mean of the two. The excess is over the same atoms in the perfect crystal, and depends on this cell. The core's energy is that less the array's anisotropic elastic energy, such that a lone dipole of width d along x has 2 E_core + 2 K ln(d/b). So it depends on the choice of b as the core's radius. The excess volume is the cell's over the crystal's for the same atoms, at the crystal's length along the line. It includes the change that would cancel the relaxation's leftover stress, by linear elasticity. Forms are compared by the core's energy, with r²SCAN's elastic energies in every method.", "known_errors": "This kind of calculation missed its check against measurements. Only 4 of 11 HSE06 level depths were within a factor of 1.5 (median error 61%), and those of partials in CdTe, ZnSe and GaN, which charge each other in these cells, were 680–850% too deep. r²SCAN matched 9 of 11 imaged forms, no better than guessing, missing AlN's edge and GaN's mixed core. Two spacings in CdTe were 1% and 11% too wide. Energies and bond lengths are unchecked. For the lowest forms of 12 partials and Lomer dislocations, a cell with 1.8 times the atoms changed the core's energy by 0.005 eV/Å (2%) on average, and the array's HSE06 gap by 0.05 eV (5%). Split and metallic cores can change several times as much. In 19 random cases, twice as many leaps from another seed found a lower form twice, by up to 0.015 eV/Å (4%), and once missed the first search's, by 0.07 eV/Å (12%). In 58 tests of r²SCAN, PBEsol and RPBE on small cells, these settings gave forces within 0.5% of those at 600 eV with the default cores.", "doubts": ["Some of these results are doubtful; see the notes after them."], "excess_energy_eV_per_ang": {"r²SCAN": 1.69, "HSE06": 1.84, "dielectric-dependent r²SCAN hybrid": 1.859}, "agreement": "They span 0.169 eV/Å, or 9% of their mean size.", "in_r²SCAN": {"core_energy_eV_per_ang": 1.325, "elastic_energy_eV_per_ang": 0.365, "prefactor_K_eV_per_ang": 0.518, "excess_volume_ang3_per_ang": -2.3, "crystal": {"lattice_ang": {"a": 3.235, "c": 5.211}, "stiffness_GPa": {"C11": 211, "C12": 129, "C13": 113, "C33": 221, "C44": 38}}}, "forms": {"energy_over_r²SCAN's_lowest_form_eV_per_ang": {"a bonding from a further search": {"r²SCAN": 0.0, "HSE06": 0.0, "dielectric-dependent r²SCAN hybrid": 0.0}, "another bonding, which relaxed from the start 'double 6 ring, with bonds between like atoms' (rings as seen along the line)": {"r²SCAN": 0.058, "HSE06": 0.065, "dielectric-dependent r²SCAN hybrid": 0.071}, "another bonding, which relaxed from the start 'single 6 ring' (rings as seen along the line)": {"r²SCAN": 0.14, "HSE06": 0.126, "dielectric-dependent r²SCAN hybrid": 0.154}}, "agreement": "No method puts another form more than 0.005 eV/Å below r²SCAN's lowest.", "starts_that_gave_no_form_of_their_own": {"double 6 ring, with its middle columns unbonded": "It became like the form: another bonding, which relaxed from the start 'double 6 ring, with bonds between like atoms' (rings as seen along the line)."}}, "Kohn_Sham_levels": {"about": "In eV above the perfect crystal's valence edge, as the potential at the atoms farthest from the cores places it, and at the mesh's k-points. They include the shifts from the array's strain. Where has_gap is false, bands overlap or are partly filled. bands has up to four filled and four empty ones that reach into the gap (in a magnetic cell each is one spin's), each as its lowest and highest level, its filling, and at its end nearest mid-gap its shares within 2.3 bonds of each core (where an even spread gives 0.08).", "r²SCAN": {"crystal's_gap": 1.26, "highest_filled_level": 0.1, "lowest_empty_level": 1.17, "has_gap": true}, "HSE06": {"crystal's_gap": 2.54, "highest_filled_level": 0.14, "lowest_empty_level": 2.42, "has_gap": true, "bands": [[-0.02, 0.09, 1.0, 0.41, 0.46], [-0.02, 0.1, 1.0, 0.42, 0.38], [-0.01, 0.13, 1.0, 0.46, 0.28], [-0.01, 0.14, 1.0, 0.24, 0.42], [2.42, 3.46, 0.0, 0.13, 0.12]]}, "dielectric-dependent r²SCAN hybrid": {"crystal's_gap": 3.36, "highest_filled_level": 0.12, "lowest_empty_level": 3.24, "has_gap": true}}, "structure_in_r²SCAN": {"about": "z is along the line, and y normal to {1-100}. The atoms nearest to a core are given as element, x, y and z in Å from its middle, and Löwdin charge in e (less the cell's mean). Atoms count as bonded within 1.2 times the crystal's bond, and like ones that share no unlike neighbour within 1.22 times their covalent radii's sum and 1.4 bonds (1.5 if both lack a neighbour).", "cell_ang": [[17.71, -19.57, 2.6], [20.97, 19.57, -2.6], [0.0, 0.0, 10.42]], "one of the two cores": {"period_ang": 10.42, "in_10.42_ang_of_line": {"rings_of_3_4_5_or_7_atoms": {"4": 4}, "atoms_without_their_four_usual_neighbours": {"O bonded to 3 Zn": 2, "Zn bonded to 3 O": 2}}, "shortest_and_longest_bonds_ang": {"Zn–O": [1.87, 2.15]}, "least_and_greatest_bond_angle_deg": [79, 162], "least_and_greatest_Voronoi_volume_percent_over_the_crystal's": [-9.1, 17.6], "atoms": ["Zn -0.48 0.64 2.33 1.30", "Zn 0.49 -0.64 7.54 1.30", "O -0.01 -1.12 2.77 -1.30", "O 0.01 1.12 7.98 -1.30", "O -0.19 1.37 4.04 -1.37", "O 0.19 -1.37 9.25 -1.37", "Zn -0.01 -1.54 0.82 1.32", "Zn 0.02 1.55 6.04 1.32", "Zn 1.23 -1.72 4.42 1.35", "Zn -1.22 1.72 9.63 1.35", "O -1.59 1.72 1.28 -1.30", "O 1.59 -1.72 6.49 -1.30", "O -1.40 -1.89 5.22 -1.33", "O 1.40 1.89 0.01 -1.33", "Zn -1.65 -1.93 8.69 1.33", "Zn 1.66 1.93 3.48 1.33", "Zn -1.73 -1.92 3.29 1.35", "Zn 1.74 1.92 8.50 1.35", "O 1.90 -1.99 1.15 -1.35", "O -1.89 2.00 6.37 -1.35", "O -1.78 -2.13 0.24 -1.35", "O 1.79 2.13 5.46 -1.35", "Zn -1.98 2.14 4.42 1.34", "Zn 1.98 -2.14 9.63 1.34", "O -3.06 0.84 9.56 -1.33", "O 3.06 -0.83 4.35 -1.33", "Zn -3.05 -0.89 5.46 1.34", "Zn 3.06 0.89 0.25 1.34", "O -3.02 -1.05 7.49 -1.33", "O 3.02 1.05 2.28 -1.33", "Zn -3.09 0.96 7.56 1.35", "Zn 3.09 -0.96 2.35 1.35", "Zn -3.24 -0.85 0.25 1.35", "O -3.19 -1.01 2.25 -1.34", "Zn 3.24 0.85 5.47 1.35", "O 3.20 1.01 7.47 -1.34", "Zn -3.28 0.93 2.34 1.33", "Zn 3.29 -0.93 7.55 1.33", "O -3.36 0.79 4.32 -1.33", "O 3.36 -0.79 9.53 -1.33"]}}, "notes_on_the_results": {"doubts": ["The double 6 ring is named for its start. It ended with no O–O bond, and its Zn–Zn pairs, at 2.89 Å, count as bonds only by their distance."]}, "run_times": ["r²SCAN relaxations of a clean dipole's atoms and cell, in the DFT code, 3 runs (672 atoms): 53 to 81 s each on one H100.", "r²SCAN single point of a clean dipole, with a search for lower electronic states, in the DFT code (672 atoms): 41 s on one H200.", "HSE06 single point of a clean dipole, with a search for lower electronic states, in the DFT code (672 atoms): 73 s on one H200.", "dielectric-dependent r²SCAN hybrid single point of a clean dipole, with a search for lower electronic states, in the DFT code (672 atoms): 100 s on one H200.", "a search for other forms of the cores, with the learned potential PET-MAD, 2 runs (672 atoms): 1,122 to 1,339 s each on 16 vCPUs (AMD EPYC).", "r²SCAN single point of the perfect supercell, with a search for lower electronic states, in the DFT code (672 atoms): 31 s on one H200.", "HSE06 single point of the perfect supercell, with a search for lower electronic states, in the DFT code (672 atoms): 59 s on one H200.", "dielectric-dependent r²SCAN hybrid single point of the perfect supercell, with a search for lower electronic states, in the DFT code (672 atoms): 77 s on one H200.", "r²SCAN relaxations of a clean dipole's atoms and cell, in the DFT code, 2 runs (672 atoms): 50 to 69 s each on one H200."]}